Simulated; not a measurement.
{"material": "Fm-3m SrSe(100) on F-43m GaP(100)", "family": "junctions of semiconductors and insulators", "design": {"substrate": "GaP", "film": "SrSe", "fit": 1}, "method": "One abrupt interface between two stoichiometric slabs in vacuum, at 0 K, with the film strained to the substrate. Indices are on the axes of each space group's standard setting. Each crystal was relaxed beforehand in r²SCAN+rVV10 in VASP. The learned potential PET-MAD ranked its faces and endings, and with D3 chose the arrangement, and but for magnetic metals and some other magnets set the film's thinning and inner displacements and each slab's far face, which DFT holds as they are. r²SCAN+rVV10 in our DFT code (PAW, 480 eV, dipole correction) relaxed up to 6 Å on each side of the interface, and the same atoms of each slab alone, for up to three pairs of endings. The values are those of the pair with the highest work of separation less the cost of its two cuts, which is the potential's less what the bare slabs gain in DFT. Band edges are those of the unstrained bulk crystals in HSE06, plus any spin–orbit shift from r²SCAN in VASP, lined up by the atoms' potentials in each slab's middle, and followed to the interface along any field there.", "check_against_measurements": {"summary": "The valence offsets were compared with published measurements on 103 pairs, whatever face was measured, and the conduction offsets on 40, many of them derived from measured gaps. They were 0.91 and 0.93 eV off (root mean square). Half of the valence offsets were within 0.38 eV, but 19 missed by over 1 eV, and the worst by 3.9 eV. Sorted afterwards, those with a face that is said to be made neutral by a partly filled plane, or with a warning of a field, did no better than predicting no change, and those with a gap of over 6 eV were about 1.2 eV off. The work and the dipole are unchecked. About a fifth of the library was added after this comparison: most of its magnets, ordered alloys and semimetals, every crystal of over 24 atoms, and those with Pr, Nd or a noble gas.", "properties": {"valence offset": {"bar": "missed, with a mean error in a change of 0.92 eV, against a bar of 0.35 and 1.76 for predicting no change", "least_change_taken_as_resolved": "0.95 eV"}, "conduction offset": {"bar": "missed, with a mean error in a change of 0.70 eV, against a bar of 0.35 and 1.42 for predicting no change", "least_change_taken_as_resolved": "0.95 eV"}}}, "known_limit": "Our DFT code often warns that a k-mesh, which is shifted off Γ, lacks the crystal's symmetry. For 107 bulk crystals with that warning, the HSE06 gaps were within 0.1 eV of VASP's. Its effect on the slabs is untested.", "warnings": ["Nothing tests how far the two crystals would react in time, or whether this interface could be grown. Other faces, endings or oxygen contents can give very different values."], "caution": "Some of these results are doubtful; see the notes after them.", "substrate": {"formula": "GaP", "space_group": "F-43m", "lattice_lengths_A": [5.434, 5.434, 5.434], "face": "(100)", "cells_in_the_ending": 2, "outer_planes_before_relaxing": "Ga, P₂ at 1.4 Å, Ga₂ at 2.7 Å", "on_the_relaxed_bare_face": "each element's outermost atom lies at a depth of 0.0 Å for Ga and 0.2 Å for P", "hse06_gap_eV": 2.21, "r2scan_rvv10_gap_without_spin_orbit_coupling_eV": 1.79, "spin_orbit_coupling_included": true, "bare_ionisation_energy_eV": 5.3, "bare_electron_affinity_eV": 3.09}, "film": {"formula": "SrSe", "space_group": "Fm-3m", "lattice_lengths_A": [6.251, 6.251, 6.251], "face": "(100)", "cells_in_the_ending": 1, "outer_planes_before_relaxing": "SrSe, SrSe at 3.1 Å", "on_the_relaxed_bare_face": "each element's outermost atom lies at a depth of 0.0 Å for Se and 0.1 Å for Sr", "note": "The lattice lengths are the unstrained crystal's, and the bare levels the strained film's.", "hse06_gap_eV": 2.94, "r2scan_rvv10_gap_without_spin_orbit_coupling_eV": 2.6, "spin_orbit_coupling_included": true, "bare_ionisation_energy_eV": 4.81, "bare_electron_affinity_eV": 1.87}, "fit": "8 cells of SrSe(100) on 10 of GaP(100), with [010] along [02-1], in 147.7 Å² and 236 atoms; the film is strained by −2.8% and −2.8% in the plane and +1.0% along its normal", "values": {"valence_offset_eV": -0.78, "conduction_offset_eV": -0.06, "work_of_separation_J_per_m2": 0.58, "shortest_distance_across_A": 2.51, "interface_dipole_eV": -1.27, "alignment": "between types I and II, as the two conduction edges are nearly level"}, "standard_errors": {}, "definitions": {"valence_offset_eV": "The film's valence edge less the substrate's.", "conduction_offset_eV": "The film's conduction edge less the substrate's.", "work_of_separation_J_per_m2": "The energy to part the interface into two relaxed slabs, with the film still strained.", "shortest_distance_across_A": "The shortest distance between an atom of the substrate and one of the film.", "interface_dipole_eV": "How far joining raises the film's levels against the substrate's, from where a common vacuum level puts them."}, "search": ["the learned potential PET-MAD, with D3's dispersion, relaxed 32 placings of 2 pairs of endings, and has a work of separation of 0.59 J/m² for this one", "GaP(100) is made neutral by a partly filled outer plane, and ends, before relaxing and in 2 cells of its face, in Ga, P₂ at 1.4 Å, Ga₂ at 2.7 Å", "SrSe ends, before relaxing and in one cell of its face, in SrSe, SrSe at 3.1 Å"], "other_endings": ["in the same DFT with GaP ending in P, Ga₂ at 1.4 Å, P₂ at 2.7 Å, which ranks 0.60 J/m² behind: valence offset +0.70 eV, conduction offset +1.43 eV, dipole −1.20 eV and work of separation 0.34 J/m², with a bare ionisation energy of 6.71 eV for GaP and Se–P nearest across (its joined cell's furthest atom, of P, moved 0.74 Å; less sure, for states deep in a bare slab's gap)"], "bonding": "shortest distance across 2.51 Å (Se–Ga, the film's atom first); contacts within 1.17 times their covalent radii and 0.7 Å of both atoms' shortest: Se–Ga 2.7 per nm² at 2.51–2.53 Å, Sr–P 4.1 per nm² at 3.14–3.51 Å, Sr–Ga 0.7 per nm² at 3.42 Å", "structure": {"cell_A": [[-3.843, 11.528, 0.0], [-11.528, -3.843, 0.0], [0.0, 0.0, 50.4]], "symbols": "Ga P P Ga Ga P P Ga Ga P P Ga Ga P P Ga Ga P P Ga Ga P P Ga Ga P P Ga Ga P P Ga Ga P P Ga Ga P P Ga Ga P P Ga Ga P P Ga Ga P P Ga Ga P P Ga Ga P P Ga Ga P P Ga Ga P P Ga Ga P P Ga Ga P P Ga Ga P P Ga Ga P P Ga Ga P P Ga Ga P P Ga Ga P P Ga Ga P P Ga Ga P P Ga Ga P P Ga Ga P P Ga Ga P P Ga Ga P P Ga Ga P P Ga Ga P P Ga Ga P P Ga Ga P P Ga Ga P P Ga Sr Se Sr Se Sr Se Sr Se Sr Se Sr Se Sr Se Sr Se Sr Se Sr Se Sr Se Sr Se Sr Se Sr Se Sr Se Sr Se Sr Se Sr Se Sr Se Sr Se Sr Se Sr Se Sr Se Sr Se Sr Se Sr Se Sr Se Sr Se Sr Se Sr Se Sr Se Sr Se Sr Se Sr Se Sr Se Sr Se Sr Se Sr Se Sr Se Sr Se Sr Se Sr Se Sr Se Sr Se Sr Se Sr Se Sr Se Sr Se", "substrate_atoms": 140, "positions_from_the_learned_potential_A": [[-9.61, 5.77, 7.45], [-9.6, 3.59, 7.59], [-5.76, 4.1, 7.59], [-11.52, 3.84, 9.03], [-7.68, 3.84, 9.03], [-7.69, 5.76, 10.42], [-7.68, 1.92, 10.42], [-5.76, 1.92, 11.77], [-9.61, 1.92, 11.76], [-9.61, 3.84, 13.13], [-5.76, 3.84, 13.13], [-7.69, -0.0, 14.48], [-7.69, 3.84, 14.48], [-7.69, 5.76, 15.84], [-7.69, 1.92, 15.84], [-9.61, 5.76, 17.2], [-9.61, 1.92, 17.2], [-9.61, 3.84, 18.56], [-5.76, 3.84, 18.56], [-7.69, 0.02, 19.93], [-7.68, 3.84, 19.97], [-7.66, 5.77, 21.38], [-7.71, 1.91, 21.38], [-5.69, 1.82, 22.71], [-5.64, 5.8, 22.73], [-9.85, 3.91, 24.1], [-5.53, 3.78, 24.11], [-7.69, 3.84, 23.75], [-9.61, -1.92, 7.45], [-13.44, 7.43, 7.59], [-9.6, 7.94, 7.59], [-15.37, 7.68, 9.03], [-11.53, 7.68, 9.03], [-7.69, -1.92, 10.42], [-11.52, 5.76, 10.42], [-9.6, 5.76, 11.77], [-13.45, 5.76, 11.76], [-13.45, 7.69, 13.13], [-9.61, 7.69, 13.13], [-11.53, 3.84, 14.48], [-11.53, 7.69, 14.48], [-7.69, -1.92, 15.84], [-11.53, 5.76, 15.84], [-9.61, -1.92, 17.2], [-13.45, 5.76, 17.2], [-13.45, 7.69, 18.56], [-9.61, 7.69, 18.56], [-11.52, 3.85, 19.92], [-11.53, 7.73, 19.91], [-7.71, -1.89, 21.28], [-11.51, 5.81, 21.23], [-9.68, 5.86, 22.7], [-9.6, 9.6, 22.62], [-13.78, 7.63, 23.91], [-9.52, 7.79, 24.14], [-11.71, 8.01, 24.67], [-13.45, 1.92, 7.45], [-1.92, 3.59, 7.59], [-9.6, 0.25, 7.59], [-3.84, 3.84, 9.03], [-11.53, -0.0, 9.03], [-11.53, 1.92, 10.42], [-11.52, -1.92, 10.42], [-9.6, -1.92, 11.77], [-1.92, 1.92, 11.76], [-1.92, 3.84, 13.13], [-9.61, -0.0, 13.13], [-0.0, 0.0, 14.48], [-11.53, -0.0, 14.48], [-11.53, 1.92, 15.84], [-11.53, -1.92, 15.84], [-1.92, 5.76, 17.2], [-1.92, 1.92, 17.2], [-1.92, 3.84, 18.56], [-9.61, 0.0, 18.56], [-15.37, 7.69, 19.92], [-11.52, 0.01, 19.88], [-11.54, 1.91, 21.24], [-11.55, -1.88, 21.22], [-9.67, -1.91, 22.61], [-9.73, 1.89, 22.72], [-2.3, 3.88, 23.98], [-9.57, -0.05, 24.14], [-11.75, -0.23, 24.76], [-5.76, 9.61, 7.45], [-5.76, 7.43, 7.59], [-13.45, 4.1, 7.59], [-7.68, 7.68, 9.03], [-3.84, 7.68, 9.03], [-3.84, 9.61, 10.42], [-3.84, 5.76, 10.42], [-13.44, 1.92, 11.77], [-5.76, 5.76, 11.76], [-5.76, 7.69, 13.13], [-13.45, 3.84, 13.13], [-3.84, 3.84, 14.48], [-3.84, 7.69, 14.48], [-3.84, 9.61, 15.84], [-3.84, 5.76, 15.84], [-5.76, 9.61, 17.2], [-5.76, 5.76, 17.2], [-5.76, 7.69, 18.56], [-13.45, 3.84, 18.56], [-3.85, 3.83, 19.92], [-3.85, 7.68, 19.88], [-3.81, 9.57, 21.22], [-3.84, 5.78, 21.24], [-1.93, 5.77, 22.59], [-13.41, 5.73, 22.57], [-5.8, 7.74, 24.14], [-13.08, 3.8, 23.98], [-3.62, 7.92, 24.77], [-5.76, 1.92, 7.45], [-5.76, -0.25, 7.59], [-1.92, 0.25, 7.59], [-7.68, -0.0, 9.03], [-3.84, -0.0, 9.03], [-3.84, 1.92, 10.42], [-7.68, 9.6, 10.42], [-5.76, 9.61, 11.77], [-5.76, -1.92, 11.76], [-5.76, -0.0, 13.13], [-1.92, 0.0, 13.13], [-7.69, 7.69, 14.48], [-3.84, 0.0, 14.48], [-3.84, 1.92, 15.84], [-7.69, 9.61, 15.84], [-5.76, 1.92, 17.2], [-9.61, 9.61, 17.2], [-5.76, -0.0, 18.56], [-1.92, 0.0, 18.56], [-7.67, 7.67, 19.93], [-3.84, -0.04, 19.91], [-3.86, 1.88, 21.24], [-7.66, 9.58, 21.28], [-5.7, 9.6, 22.61], [-1.95, 1.96, 22.57], [-5.84, -0.11, 24.14], [-1.58, 0.06, 23.91], [-3.64, -0.32, 24.67], [-8.63, 6.76, 42.86], [-11.51, 5.8, 42.95], [-11.51, 5.8, 39.79], [-8.63, 6.76, 39.77], [-8.63, 6.75, 36.64], [-11.51, 5.79, 36.64], [-11.51, 5.79, 33.48], [-8.63, 6.75, 33.48], [-8.68, 6.73, 30.38], [-11.58, 5.74, 30.28], [-11.45, 5.5, 27.01], [-8.74, 6.68, 27.4], [-6.71, 0.99, 42.86], [-9.59, 0.03, 42.95], [-9.59, 0.03, 39.79], [-6.71, 0.99, 39.77], [-6.71, 0.99, 36.64], [-9.59, 0.03, 36.64], [-9.59, 0.03, 33.48], [-6.71, 0.99, 33.48], [-6.66, 1.02, 30.38], [-9.54, -0.03, 30.37], [-9.35, 0.04, 27.25], [-6.6, 1.07, 27.39], [-4.79, 4.84, 42.86], [-7.67, 3.88, 42.95], [-7.67, 3.88, 39.79], [-4.79, 4.84, 39.77], [-4.79, 4.83, 36.64], [-7.67, 3.87, 36.64], [-7.67, 3.87, 33.48], [-4.79, 4.83, 33.48], [-4.8, 4.87, 30.37], [-7.67, 3.88, 30.4], [-7.67, 3.88, 27.22], [-4.78, 5.03, 27.37], [-14.39, 4.84, 42.86], [-5.75, 7.72, 42.95], [-5.74, 7.72, 39.79], [-14.39, 4.84, 39.77], [-14.39, 4.83, 36.64], [-5.75, 7.72, 36.64], [-5.75, 7.72, 33.48], [-14.39, 4.83, 33.48], [-2.92, 8.67, 30.33], [-5.8, 7.78, 30.38], [-6.0, 7.71, 27.26], [-3.08, 8.67, 27.11], [-2.86, -0.93, 42.86], [-5.75, -1.89, 42.95], [-5.74, -1.89, 39.79], [-2.86, -0.93, 39.77], [-2.86, -0.93, 36.64], [-5.75, -1.89, 36.64], [-5.75, -1.89, 33.48], [-2.86, -0.93, 33.48], [-2.89, -0.87, 30.31], [-5.75, -1.89, 30.31], [-5.76, -1.89, 27.09], [-2.99, -0.79, 27.08], [-12.47, -0.93, 42.86], [-3.83, 1.96, 42.95], [-3.82, 1.95, 39.79], [-12.47, -0.93, 39.77], [-12.47, -0.93, 36.64], [-3.83, 1.95, 36.64], [-3.83, 1.95, 33.48], [-12.47, -0.93, 33.48], [-12.43, -0.93, 30.33], [-3.77, 2.01, 30.27], [-3.9, 2.26, 26.96], [-12.28, -0.93, 27.12], [-10.55, 2.92, 42.86], [-13.43, 1.96, 42.95], [-13.43, 1.95, 39.79], [-10.55, 2.92, 39.77], [-10.55, 2.91, 36.64], [-13.43, 1.95, 36.64], [-13.43, 1.95, 33.48], [-10.55, 2.91, 33.48], [-10.54, 2.88, 30.38], [-13.43, 1.95, 30.32], [-13.43, 1.96, 27.13], [-10.55, 2.73, 27.39], [-8.63, -2.85, 42.86], [-11.51, -3.81, 42.95], [-11.51, -3.81, 39.79], [-8.63, -2.85, 39.77], [-8.63, -2.85, 36.64], [-11.51, -3.81, 36.64], [-11.51, -3.81, 33.48], [-8.63, -2.85, 33.48], [-12.46, 8.62, 30.31], [-11.51, -3.81, 30.17], [-11.52, -3.81, 26.65], [-12.37, 8.54, 27.07]], "relaxed_positions_A": [[-9.61, 5.77, 7.45], [-9.6, 3.59, 7.59], [-5.76, 4.1, 7.59], [-11.52, 3.84, 9.03], [-7.68, 3.84, 9.03], [-7.69, 5.76, 10.42], [-7.68, 1.92, 10.42], [-5.76, 1.92, 11.77], [-9.61, 1.92, 11.76], [-9.61, 3.84, 13.13], [-5.76, 3.84, 13.13], [-7.69, 0.0, 14.48], [-7.69, 3.84, 14.48], [-7.69, 5.76, 15.84], [-7.69, 1.92, 15.84], [-9.61, 5.76, 17.2], [-9.61, 1.92, 17.2], [-9.61, 3.84, 18.56], [-5.76, 3.84, 18.56], [-7.7, 0.01, 19.93], [-7.68, 3.84, 19.98], [-7.66, 5.79, 21.36], [-7.71, 1.89, 21.36], [-5.72, 1.82, 22.7], [-5.66, 5.8, 22.72], [-9.85, 3.9, 24.1], [-5.53, 3.79, 24.11], [-7.69, 3.84, 23.86], [-9.61, -1.92, 7.45], [-13.44, 7.43, 7.59], [-9.6, 7.94, 7.59], [-15.37, 7.68, 9.03], [-11.53, 7.68, 9.03], [-7.69, -1.92, 10.42], [-11.52, 5.76, 10.42], [-9.6, 5.76, 11.77], [-13.45, 5.76, 11.76], [-13.45, 7.69, 13.13], [-9.61, 7.69, 13.13], [-11.53, 3.84, 14.48], [-11.53, 7.69, 14.48], [-7.69, -1.92, 15.84], [-11.53, 5.76, 15.84], [-9.61, -1.92, 17.2], [-13.45, 5.76, 17.2], [-13.45, 7.69, 18.56], [-9.61, 7.69, 18.56], [-11.52, 3.85, 19.92], [-11.53, 7.72, 19.91], [-7.71, -1.9, 21.28], [-11.5, 5.79, 21.24], [-9.65, 5.87, 22.7], [-9.6, 9.61, 22.61], [-13.73, 7.63, 23.94], [-9.5, 7.8, 24.14], [-11.68, 8.04, 24.71], [-13.45, 1.92, 7.45], [-1.92, 3.59, 7.59], [-9.6, 0.25, 7.59], [-3.84, 3.84, 9.03], [-11.53, -0.0, 9.03], [-11.53, 1.92, 10.42], [-11.52, -1.92, 10.42], [-9.6, -1.92, 11.77], [-1.92, 1.92, 11.76], [-1.92, 3.84, 13.13], [-9.61, 0.0, 13.13], [0.0, 0.0, 14.48], [-11.53, 0.0, 14.48], [-11.53, 1.92, 15.84], [-11.53, -1.92, 15.84], [-1.92, 5.76, 17.2], [-1.92, 1.92, 17.2], [-1.92, 3.84, 18.56], [-9.61, 0.0, 18.56], [-15.37, 7.68, 19.92], [-11.52, 0.01, 19.89], [-11.53, 1.91, 21.24], [-11.55, -1.89, 21.23], [-9.67, -1.91, 22.62], [-9.71, 1.89, 22.71], [-2.28, 3.89, 23.99], [-9.56, -0.04, 24.14], [-11.74, -0.22, 24.78], [-5.76, 9.61, 7.45], [-5.76, 7.43, 7.59], [-13.45, 4.1, 7.59], [-7.68, 7.68, 9.03], [-3.84, 7.68, 9.03], [-3.84, 9.61, 10.42], [-3.84, 5.76, 10.42], [-13.44, 1.92, 11.77], [-5.76, 5.76, 11.76], [-5.76, 7.69, 13.13], [-13.45, 3.84, 13.13], [-3.84, 3.84, 14.48], [-3.84, 7.69, 14.48], [-3.84, 9.61, 15.84], [-3.84, 5.76, 15.84], [-5.76, 9.61, 17.2], [-5.76, 5.76, 17.2], [-5.76, 7.69, 18.56], [-13.45, 3.84, 18.56], [-3.85, 3.84, 19.92], [-3.85, 7.68, 19.89], [-3.81, 9.58, 21.23], [-3.84, 5.78, 21.24], [-1.92, 5.76, 22.59], [-13.41, 5.73, 22.59], [-5.81, 7.74, 24.14], [-13.09, 3.79, 23.99], [-3.63, 7.91, 24.79], [-5.76, 1.92, 7.45], [-5.76, -0.25, 7.59], [-1.92, 0.25, 7.59], [-7.68, -0.0, 9.03], [-3.84, -0.0, 9.03], [-3.84, 1.92, 10.42], [-7.68, 9.6, 10.42], [-5.76, 9.61, 11.77], [-5.76, -1.92, 11.76], [-5.76, 0.0, 13.13], [-1.92, 0.0, 13.13], [-7.69, 7.69, 14.48], [-3.84, 0.0, 14.48], [-3.84, 1.92, 15.84], [-7.69, 9.61, 15.84], [-5.76, 1.92, 17.2], [-9.61, 9.61, 17.2], [-5.76, 0.0, 18.56], [-1.92, 0.0, 18.56], [-7.67, 7.68, 19.93], [-3.84, -0.03, 19.91], [-3.87, 1.89, 21.25], [-7.66, 9.59, 21.28], [-5.7, 9.59, 22.62], [-1.96, 1.96, 22.58], [-5.87, -0.11, 24.14], [-1.63, 0.05, 23.93], [-3.68, -0.34, 24.71], [-8.63, 6.76, 42.87], [-11.51, 5.8, 42.96], [-11.51, 5.8, 39.81], [-8.63, 6.76, 39.78], [-8.63, 6.76, 36.65], [-11.52, 5.79, 36.65], [-11.52, 5.79, 33.5], [-8.63, 6.76, 33.5], [-8.68, 6.74, 30.4], [-11.58, 5.74, 30.28], [-11.46, 5.52, 27.05], [-8.74, 6.68, 27.41], [-6.71, 1.0, 42.87], [-9.59, 0.04, 42.96], [-9.59, 0.03, 39.81], [-6.71, 1.0, 39.78], [-6.71, 0.99, 36.65], [-9.59, 0.03, 36.65], [-9.59, 0.03, 33.5], [-6.71, 0.99, 33.5], [-6.66, 1.01, 30.4], [-9.54, -0.02, 30.38], [-9.35, 0.04, 27.27], [-6.61, 1.07, 27.4], [-4.79, 4.84, 42.87], [-7.67, 3.88, 42.96], [-7.67, 3.88, 39.81], [-4.79, 4.84, 39.78], [-4.79, 4.83, 36.65], [-7.67, 3.87, 36.65], [-7.67, 3.87, 33.5], [-4.79, 4.83, 33.5], [-4.8, 4.87, 30.39], [-7.67, 3.87, 30.41], [-7.67, 3.88, 27.28], [-4.78, 5.02, 27.37], [-14.4, 4.84, 42.87], [-5.75, 7.72, 42.96], [-5.75, 7.72, 39.81], [-14.4, 4.84, 39.78], [-14.4, 4.83, 36.65], [-5.75, 7.72, 36.65], [-5.75, 7.72, 33.5], [-14.4, 4.83, 33.5], [-2.92, 8.67, 30.36], [-5.8, 7.77, 30.38], [-6.0, 7.71, 27.28], [-3.07, 8.68, 27.12], [-2.87, -0.93, 42.87], [-5.75, -1.89, 42.96], [-5.75, -1.89, 39.81], [-2.87, -0.93, 39.78], [-2.87, -0.93, 36.65], [-5.75, -1.89, 36.65], [-5.75, -1.89, 33.5], [-2.87, -0.93, 33.5], [-2.89, -0.88, 30.35], [-5.75, -1.89, 30.33], [-5.76, -1.89, 27.13], [-2.99, -0.81, 27.1], [-12.48, -0.93, 42.87], [-3.83, 1.96, 42.96], [-3.83, 1.96, 39.81], [-12.48, -0.93, 39.78], [-12.48, -0.93, 36.65], [-3.83, 1.95, 36.65], [-3.83, 1.95, 33.5], [-12.48, -0.93, 33.5], [-12.43, -0.93, 30.36], [-3.77, 2.01, 30.27], [-3.89, 2.24, 27.01], [-12.28, -0.94, 27.12], [-10.55, 2.92, 42.87], [-13.44, 1.96, 42.96], [-13.43, 1.96, 39.81], [-10.55, 2.92, 39.78], [-10.55, 2.91, 36.65], [-13.44, 1.95, 36.65], [-13.44, 1.95, 33.5], [-10.55, 2.91, 33.5], [-10.54, 2.88, 30.39], [-13.44, 1.95, 30.32], [-13.43, 1.95, 27.15], [-10.56, 2.73, 27.38], [-8.63, -2.85, 42.87], [-11.51, -3.81, 42.96], [-11.51, -3.81, 39.81], [-8.63, -2.85, 39.78], [-8.63, -2.85, 36.65], [-11.52, -3.81, 36.65], [-11.52, -3.81, 33.5], [-8.63, -2.85, 33.5], [-12.46, 8.62, 30.35], [-11.52, -3.81, 30.17], [-11.52, -3.82, 26.65], [-12.37, 8.56, 27.09]], "largest_force_eV_per_A": 0.062}, "notes_on_the_results": {"warnings": ["GaP's bare levels, and so the dipole, are those of its partly filled plane, and may be far from a real surface's. So may the line-up, where the crystals hardly bond.", "The joined cell has rearranged, moving an atom of Ga in GaP by 1.5 Å, and another search could end elsewhere."]}, "run_times": ["structure search with the learned potential PET-MAD and D3 (236 atoms): 570 s on 16 vCPUs (AMD EPYC).", "r²SCAN+rVV10 potentials and edges of a bulk crystal in our DFT code, 2 runs (2 atoms): 3 to 7 s each on 16 vCPUs (AMD EPYC, Intel Xeon).", "HSE06 band edges of a bulk crystal in our DFT code, 2 runs (2 atoms): 6 to 8 s each on 16 vCPUs (AMD EPYC, Intel Xeon).", "r²SCAN+rVV10 relaxation of a slab in our DFT code, 5 runs (96 to 236 atoms): 70 to 3,062 s each on 16 vCPUs (AMD EPYC, Intel Xeon).", "r²SCAN+rVV10 single point of a slab in our DFT code, 5 runs (96 to 236 atoms): 59 to 486 s each on 16 vCPUs (AMD EPYC, Intel Xeon)."]}